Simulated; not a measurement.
{"formula": "Ta2Ru5As", "space_group": "Pbam", "property": "orbital make-up of the electronic states", "method": {"name": "r²SCAN, with Löwdin's projections of the states", "program": "our DFT code", "known_error": "In our tests on 61 crystals, our DFT code and VASP agreed within 0.05 eV on a centre and 1 point on a share nine times in ten, but another choice of orbitals often changes a share by 10 to 60% of itself, and typically moves a centre by 0.1 eV, or by 0.3 for an early metal's d and 0.7 for a metal's p."}, "notes": ["Our DFT code projects the states on free atoms' orbitals, made orthogonal by Löwdin's method, and our own script averages over energy, so counts and shares are approximate.", "A shell's centre is the mean energy of the middle 80% of its filled states, over all its element's atoms, and its marks are the means around their 10% and 90% points. Its count includes its share of the bonds, so a formally empty shell has one too.", "Energies are from the Fermi level, and states are counted down to −12 eV, or −17 for Ta 5d, As 4s and As 4p. A shell may have gaps between its marks, so its centre is a mean and needn't be a level. Weight in a distant band can pull a mark far out, and the centre too.", "Densities of states are of both spins, and are converged to about 5%, except beside narrow peaks and in dips. Those at the Fermi level are averaged over about 0.1 eV, so beside a steep edge they take in its tail.", "The rest of the states lies in shells that aren't named, such as most elements' outer s, or in no orbital, as between the atoms. Most metals' empty p shells aren't projected on, so their neighbours' counts and shares take in part of that weight.", "These states are calculated without spin–orbit coupling, which would split Ta 5d."], "values": {"filled_shells": {"Ta 5d": {"electrons_per_atom": 3.7, "centre_eV": -3.25, "lower_mark_eV": -5.5, "upper_mark_eV": -1.0}, "Ru 4d": {"electrons_per_atom": 7.3, "centre_eV": -2.74, "lower_mark_eV": -5.2, "upper_mark_eV": -0.8}, "As 4s": {"electrons_per_atom": 1.5, "centre_eV": -12.62, "lower_mark_eV": -13.0, "upper_mark_eV": -6.9}, "As 4p": {"electrons_per_atom": 3.4, "centre_eV": -5.24, "lower_mark_eV": -6.9, "upper_mark_eV": -1.8}}, "states_at_the_fermi_level_per_eV_per_atom": 0.34, "mean_states_per_eV_per_atom_in_ranges_from_the_fermi_level": {"−1.5 to 0 eV": 0.96, "−0.3 to 0 eV": 0.51, "0 to 0.3 eV": 0.28, "0 to 1.5 eV": 0.4}, "shares_at_the_fermi_level_percent": {"Ru 4d": 76, "Ta 5d": 12, "As 4p": 2, "As 4s": 1, "the rest": 9}, "states_at_the_fermi_level_per_eV_per_atom_of_its_element": {"Ta 5d": 0.17, "Ru 4d": 0.42, "As 4s": 0.019, "As 4p": 0.061}}, "structure": {"cell": {"a": 5.421, "b": 10.609, "c": 4.046}, "sites": [["Ta", "4g", 0.1631, 0.1434, 0], ["Ru", "2b", 0, 0, 0.5], ["Ru", "4g", 0.1775, 0.3942, 0], ["Ru", "4h", 0.0825, 0.7492, 0.5], ["As", "2d", 0, 0.5, 0.5]], "relaxed_in": "r²SCAN", "starting_structure": "a guess, made by putting other elements into another crystal's structure, and relaxing or resizing it with learned potentials"}, "ground_state": {"method": "r²SCAN", "program": "our DFT code", "energy_above_hull_meV_per_atom": 0, "magnetic_order": "none"}, "notes_on_the_results": {"notes": ["Within 1.5 eV of the Fermi level the density of states, per eV and atom and averaged over about 0.1 eV, is highest (1.31) at the lower end of that range. Within 1.5 eV of the Fermi level it is lowest (0.26) at +1.15 eV."]}, "run_times": {"this_property": ["Our DFT code, r²SCAN single point with density of states (16 atoms, 252 k-points, 1,344-point k-mesh for the density of states): 58 s on 16 vCPUs (AMD EPYC)."]}}